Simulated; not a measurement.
{"formula": "SrYSi3", "space_group": "Cmcm", "property": "orbital make-up of the electronic states", "method": {"name": "r²SCAN, with Löwdin's projections of the states", "program": "our DFT code", "known_error": "In our tests on 61 crystals, our DFT code and VASP agreed within 0.05 eV on a centre and 1 point on a share nine times in ten, but another choice of orbitals often changes a share by 10 to 60% of itself, and typically moves a centre by 0.1 eV, or by 0.3 for an early metal's d and 0.7 for a metal's p."}, "notes": ["Our DFT code projects the states on free atoms' orbitals, made orthogonal by Löwdin's method, and our own script averages over energy, so counts and shares are approximate.", "A shell's centre is the mean energy of the middle 80% of its filled states, over all its element's atoms, and its marks are the means around their 10% and 90% points. Its count includes its share of the bonds, so a formally empty shell has one too.", "Energies are from the Fermi level, and states are counted down to −17 eV. A shell may have gaps between its marks, so its centre is a mean and needn't be a level. Weight in a distant band can pull a mark far out, and the centre too.", "Densities of states are of both spins, and are converged to about 5%, except beside narrow peaks and in dips. Those at the Fermi level are averaged over about 0.1 eV, so beside a steep edge they take in its tail.", "The rest of the states lies in shells that aren't named, such as most elements' outer s, or in no orbital, as between the atoms. Most metals' empty p shells aren't projected on, so their neighbours' counts and shares take in part of that weight.", "The empty d shell of Sr is projected on for the shares, and not for the counts.", "The d shells of Sr and Y are wide enough to take in part of the neighbours' states, so their weight in the filled states and at the Fermi level can be too high."], "values": {"filled_shells": {"Y 4d": {"electrons_per_atom": 2.2, "centre_eV": -2.67, "lower_mark_eV": -8.5, "upper_mark_eV": -0.5}, "Si 3p": {"electrons_per_atom": 3.1, "centre_eV": -3.89, "lower_mark_eV": -8.2, "upper_mark_eV": -1.2}}, "states_at_the_fermi_level_per_eV_per_atom": 0.51, "mean_states_per_eV_per_atom_in_ranges_from_the_fermi_level": {"−1.5 to 0 eV": 0.36, "−0.3 to 0 eV": 0.46, "0 to 0.3 eV": 0.56, "0 to 1.5 eV": 0.53}, "shares_at_the_fermi_level_percent": {"Si 3p": 33, "Sr 4d": 26, "Y 4d": 22, "the rest": 19}, "states_at_the_fermi_level_per_eV_per_atom_of_its_element": {"Sr 4d": 0.66, "Y 4d": 0.56, "Si 3p": 0.28}}, "structure": {"cell": {"a": 4.264, "b": 25.331, "c": 4.136}, "sites": [["Sr", "4c", 0, 0.2003, 0.25], ["Y", "4c", 0, 0.9341, 0.25], ["Si", "4c", 0, 0.3407, 0.25], ["Si", "4c", 0, 0.5204, 0.25], ["Si", "4c", 0, 0.6118, 0.25]], "relaxed_in": "r²SCAN", "starting_structure": "a guess, made by putting other elements into a known structure and scaling its cell"}, "ground_state": {"method": "r²SCAN", "program": "our DFT code", "energy_above_hull_meV_per_atom": 109, "magnetic_order": "none"}, "notes_on_the_results": {"notes": ["Within 1.5 eV of the Fermi level the density of states, per eV and atom and averaged over about 0.1 eV, is highest (0.69) at +1.00 eV. Within 1.5 eV of the Fermi level it is lowest (0.29) at −0.65 eV."]}, "run_times": {"this_property": ["Our DFT code, r²SCAN single point with density of states, 2 runs (10 atoms, 9×9×9 k-mesh, 16×16×16 k-mesh for the density of states): 28 to 32 s each on 16 vCPUs (AMD EPYC).", "Of these, the runs added for the analysis of the shells (methods run: r²SCAN) used 7.5 vCPU-minutes.", "Of these, the runs added for the analysis of the Fermi level (methods run: r²SCAN) used 8.5 vCPU-minutes.", "A calculation may also rest on runs that weren't added for it."]}}